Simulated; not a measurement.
{"series": "Adsorption of water and the alcohols, ROH, on GaAs(110), with one OH on each top Ga and one H on each top As", "what_changes": "the group R", "about": "These values are gathered from the members' own records, and the series may have further members that aren't given here. A pair of members is compared in the methods that have both. The methods disagree on it if two put it in opposite orders, each by more than any stated margin, and it's otherwise too close to tell if one is within that margin. Signs are counted likewise. A percentage is null where the mean size is within the margin. Agreement between methods doesn't show that they're right.", "quantities": [{"quantity": "adsorption energy, in eV", "methods_and_checks": ["Plane-wave PAW DFT, with one adsorbate in a periodic slab's cell. A learned potential proposed the poses, r²SCAN+rVV10 relaxed the best, and the other functionals took its lowest structure, which they relaxed again on metals and left as it was elsewhere, so another form may be lower in them. Each value is for the lowest structure found in which the adsorbate stays whole, counted from the clean slab and the free adsorbate, and is negative for binding. A member that reacted in every start, or in effect in its lowest structure, is missing. Reactions weren't searched for and no barrier was calculated, so a member with no remark on a lower product may be only metastable too. Members can also differ in their cell, as each one's coverage shows, and unlike surfaces in their slab's thickness and in how fully they're ended."], "members": [{"member": "H2O", "note": "0.7 per nm²; hydrogen-bonded; counted from a metastable form of the clean slab; the search also met a lower product of a reaction, at -1.12 eV in r²SCAN+rVV10; its class is unchecked against measurements", "r²SCAN+rVV10": -0.7, "rev-vdW-DF2": -0.66, "RPBE-D3": -0.59, "HSE06-D3": -0.68, "ωB97M-V": -0.64}, {"member": "MeOH", "note": "0.7 per nm²; hydrogen-bonded; counted from a metastable form of the clean slab; its class is unchecked against measurements", "r²SCAN+rVV10": -0.77, "rev-vdW-DF2": -0.74, "RPBE-D3": -0.67, "HSE06-D3": -0.76, "ωB97M-V": -0.7}, {"member": "EtOH", "note": "0.7 per nm²; hydrogen-bonded; counted from a metastable form of the clean slab; its class is unchecked against measurements", "r²SCAN+rVV10": -0.84, "rev-vdW-DF2": -0.79, "RPBE-D3": -0.73, "HSE06-D3": -0.83, "ωB97M-V": -0.78}], "agreement": {"margin": 0.05, "all methods": {"on_each_member's_sign": {"agree": 3, "disagree": 0}, "on_each_pair's_order": {"agree": 2, "disagree": 0, "too_close_to_tell": 1}}, "rev-vdW-DF2 against r²SCAN+rVV10": {"on_each_member's_sign": {"agree": 3, "disagree": 0}, "on_each_pair's_order": {"agree": 2, "disagree": 0, "too_close_to_tell": 1}, "mean_difference": 0.04, "mean_absolute_difference_as_percent_of_the_mean_size": 5.2, "mean_absolute_difference_in_changes_between_members_as_percent_of_their_mean_size": 14.3}, "RPBE-D3 against r²SCAN+rVV10": {"on_each_member's_sign": {"agree": 3, "disagree": 0}, "on_each_pair's_order": {"agree": 3, "disagree": 0}, "mean_difference": 0.107, "mean_absolute_difference_as_percent_of_the_mean_size": 13.9, "mean_absolute_difference_in_changes_between_members_as_percent_of_their_mean_size": 7.1}, "HSE06-D3 against r²SCAN+rVV10": {"on_each_member's_sign": {"agree": 3, "disagree": 0}, "on_each_pair's_order": {"agree": 3, "disagree": 0}, "mean_difference": 0.0133, "mean_absolute_difference_as_percent_of_the_mean_size": 1.7, "mean_absolute_difference_in_changes_between_members_as_percent_of_their_mean_size": 7.1}, "ωB97M-V against r²SCAN+rVV10": {"on_each_member's_sign": {"agree": 3, "disagree": 0}, "on_each_pair's_order": {"agree": 3, "disagree": 0}, "mean_difference": 0.0633, "mean_absolute_difference_as_percent_of_the_mean_size": 8.2, "mean_absolute_difference_in_changes_between_members_as_percent_of_their_mean_size": 7.1}}}]}